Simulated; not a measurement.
{"formula": "Ca3LaIn4", "space_group": "P4/mmm", "property": "orbital make-up of the electronic states", "method": {"name": "r²SCAN, with Löwdin's projections of the states", "program": "our DFT code", "known_error": "In our tests on 61 crystals, our DFT code and VASP agreed within 0.05 eV on a centre and 1 point on a share nine times in ten, but another choice of orbitals often changes a share by 10 to 60% of itself, and typically moves a centre by 0.1 eV, or by 0.3 for an early metal's d and 0.7 for a metal's p."}, "notes": ["Our DFT code projects the states on free atoms' orbitals, made orthogonal by Löwdin's method, and our own script averages over energy, so counts and shares are approximate.", "A shell's centre is the mean energy of the middle 80% of its filled states, over all its element's atoms, and its marks are the means around their 10% and 90% points. Its count includes its share of the bonds, so a formally empty shell has one too.", "Energies are from the Fermi level, and states are counted down to −12 eV, or −17 for La 5d, In 5s and In 5p. A shell may have gaps between its marks, so its centre is a mean and needn't be a level. Weight in a distant band can pull a mark far out, and the centre too.", "Densities of states are of both spins, and are converged to about 5%, except beside narrow peaks and in dips. Those at the Fermi level are averaged over about 0.1 eV, so beside a steep edge they take in its tail.", "The rest of the states lies in shells that aren't named, such as most elements' outer s, or in no orbital, as between the atoms. Most metals' empty p shells aren't projected on, so their neighbours' counts and shares take in part of that weight.", "The empty d shell of Ca is projected on for the shares, and not for the counts.", "The d shells of Ca and La are wide enough to take in part of the neighbours' states, so their weight in the filled states and at the Fermi level can be too high.", "The f shell of La is empty in the free atom, so its count is mixed in from other states, and its weight in the filled states and at the Fermi level depends much on the projection.", "These states are calculated without spin–orbit coupling, which would split In 5p."], "values": {"filled_shells": {"La 5d": {"electrons_per_atom": 2.2, "centre_eV": -1.74, "lower_mark_eV": -5.3, "upper_mark_eV": -0.2}, "La 4f": {"electrons_per_atom": 0.1, "centre_eV": -0.98, "lower_mark_eV": -3.3, "upper_mark_eV": -0.1}, "In 5s": {"electrons_per_atom": 1.5, "centre_eV": -5.33, "lower_mark_eV": -6.6, "upper_mark_eV": -2.7}, "In 5p": {"electrons_per_atom": 2.5, "centre_eV": -1.56, "lower_mark_eV": -4.2, "upper_mark_eV": -0.4}}, "states_at_the_fermi_level_per_eV_per_atom": 0.48, "mean_states_per_eV_per_atom_in_ranges_from_the_fermi_level": {"−1.5 to 0 eV": 0.63, "−0.3 to 0 eV": 0.55, "0 to 0.3 eV": 0.47, "0 to 1.5 eV": 0.63}, "shares_at_the_fermi_level_percent": {"In 5p": 44, "Ca 3d": 24, "La 5d": 21, "In 5s": 4, "La 4f": 2, "the rest": 4}, "states_at_the_fermi_level_per_eV_per_atom_of_its_element": {"Ca 3d": 0.31, "La 5d": 0.8, "La 4f": 0.094, "In 5s": 0.039, "In 5p": 0.42}}, "structure": {"cell": {"a": 3.855, "c": 15.583}, "sites": [["Ca", "1a", 0, 0, 0], ["Ca", "2g", 0, 0, 0.2442], ["La", "1b", 0, 0, 0.5], ["In", "2h", 0.5, 0.5, 0.1241], ["In", "2h", 0.5, 0.5, 0.3654]], "relaxed_in": "r²SCAN", "starting_structure": "a guess, made by putting other elements into a known structure and scaling its cell"}, "ground_state": {"method": "r²SCAN", "program": "our DFT code", "energy_above_hull_meV_per_atom": 8, "magnetic_order": "none"}, "notes_on_the_results": {"notes": ["Within 1.5 eV of the Fermi level the density of states, per eV and atom and averaged over about 0.1 eV, is highest (1.21) at the upper end of that range. Within 1.5 eV of the Fermi level it is lowest (0.46) at +0.45 eV."]}, "run_times": {"this_property": ["Our DFT code, r²SCAN single point with density of states, 2 runs (8 atoms, 243 k-points, 1,445-point k-mesh for the density of states): 16 to 17 s each on 16 vCPUs (Intel Xeon).", "Of these, the runs added for the analysis of the shells (methods run: r²SCAN) used 4.5 vCPU-minutes.", "Of these, the runs added for the analysis of the Fermi level (methods run: r²SCAN) used 4.3 vCPU-minutes.", "A calculation may also rest on runs that weren't added for it."]}}